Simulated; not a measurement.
{"property": "nucleation of a metal on a surface: a small cluster, flat against heaped", "metal": "Re", "atoms": 6, "substrate": "bare β-Mo₂N(001)", "series": ["Re clusters on bare β-Mo₂N(001), by the number of atoms", "Clusters of 6 atoms on bare β-Mo₂N(001), by the metal", "Clusters of 6 Re atoms, by the substrate"], "slab": "The slab was cut from the bulk crystal, with 4 atomic layers. The lowest 2 are held at the bulk's places. Its cell has 96 atoms. In r²SCAN+rVV10 this slab is slightly lower with weak magnetic moments, which may be an artefact of the functional.", "method": "Plane-wave PAW DFT, with a dipole correction, a 3×3 k-mesh and 0.15 eV of Gaussian smearing, from which the energies are extrapolated to none. PBEsol (cutoff 510 eV) chose the structures. r²SCAN+rVV10 (510 eV) and RPBE (510 eV) relaxed those again wherever they give a value, with no wider search. All are on r²SCAN+rVV10's lattice. In the DFT code each final energy had a search for lower electronic states with collinear spins, which doesn't try every magnetic order. There is no spin–orbit, zero-point or thermal term, and no vibrations were calculated. The free atom is in each method's lowest state, which needn't be the real atom's.", "search": "The learned potentials PET-MAD-S v1.6.0 and PET-OMat-S v1.0.0 (with D3) and a third one relaxed 490 random, grown and altered starts, and any that split or came within 4.3 Å of its periodic image was dropped. PBEsol at 450 eV on a 2×2 k-mesh shifted off Γ began to relax 28 of their low structures, and went on with 6, of which 3 had the full settings. A potential also chose some of the relaxations' steps, but every structure here ends on DFT's own forces (at most 0.06 eV/Å, or 0.08 in the other relaxed methods).", "definitions": "A cluster is heaped if an atom sits on top of others, or stands over 1.2 Å above one and clearly further from the slab, so an upright one counts. Any other is called flat, and can be tilted, puckered or even three-dimensional. Either may be a saddle. One under which a bond of the slab has parted counts apart, as reacted. Reactions, alloying and defects weren't searched for. But for their difference, the energies are of the lower of flat and heaped, and a positive binding is a gain.", "known_errors": "This method missed our own marks against measurements. In r²SCAN+rVV10, dimers' binding on metals had a median error of 47% (0.09 eV; always guessing the measured median gives 34%), too strong in 6 of 14, with the right sign in 10 of 11 changes over 0.1 eV. Lone atoms' binding, nearly all on metals, had a median error of 26% (0.53 eV; always guessing the measured median gives 15%), too strong in 21 of 26, with the right sign in 48 of 62 changes over 0.1 eV. Whether the flat cluster of six is the lower gave the observed wetting in 50 of 59 pairs, and wrongly said 'wets' in 9 and 'does not wet' in 0, while guessing that metals alone are wetted gets 50. No nitride, silica or passivated face was among these. A search of twice the effort from another seed, on 25 random pairs of this sort, ended over 0.1 eV lower for 8 of 129 structures and as much higher for 1 (by at most 1.2 eV, or 11% of that one's binding against free atoms). It found 6 forms that the first hadn't, and missed 3. With a denser mesh (and a metal one layer thicker) or a wider sheet, the binding per atom of 12 clusters of four against free atoms moved by at most 0.09 eV (2%). Heaped less flat moved by at most 0.11 eV (10% of its mean size), but for one case whose new search missed the lowest heap, by 2.0 eV.", "doubts": ["Some of these results are doubtful; see the notes after them."], "energies_eV": {"heaped less flat, for the whole cluster (positive if flat is lower)": {"PBEsol": -1.11}, "binding per atom, against lone adatoms": {"PBEsol": 1.17, "r²SCAN+rVV10": 1.23, "RPBE": 1.22}, "binding of the last atom, against a lone adatom": {"PBEsol": 1.28, "r²SCAN+rVV10": 1.38, "RPBE": 1.31}, "energy per atom over the bulk metal": {"PBEsol": 1.58, "r²SCAN+rVV10": 1.61, "RPBE": 1.54}, "binding per atom, against free atoms": {"PBEsol": 7.2, "r²SCAN+rVV10": 6.35, "RPBE": 5.51}, "binding against two clusters, of 4 and 2 atoms": {"PBEsol": 2.96, "r²SCAN+rVV10": 3.1}, "binding against two clusters, of 3 and 3 atoms": {"PBEsol": 3.09, "r²SCAN+rVV10": 3.38, "RPBE": 3.52}}, "agreement_on_the_sign": {"binding per atom, against lone adatoms": "all 3 methods agree"}, "changes_of_form": ["In r²SCAN+rVV10 the flat cluster reacted with the surface.", "In RPBE the flat cluster reacted with the surface."], "reacted_over_the_lowest_intact_in_PBEsol_eV": -1.08, "structures_in_PBEsol": {"surface_cell_ang": [[12.01, 0.0], [0.0, 12.01]], "flat": {"shape": "planar", "raised_atoms": 0, "distances_between_neighbours_ang": [2.39, 2.43, 2.44, 2.46, 2.47, 2.59, 2.62, 3.14, 3.26], "each_atom's_nearest_in_the_slab_ang": ["Mo 2.66, Mo 2.70, Mo 2.73, Mo 2.79", "N 2.00", "N 2.00", "Mo 2.51, Mo 2.59", "Mo 2.57, Mo 2.59, Mo 2.73, Mo 2.84", "N 1.96"], "heights_over_the_clean_slab's_highest_atom_but_H_ang": [1.39, 1.74, 1.58, 1.54, 1.33, 1.83], "largest_move_of_a_slab_atom_but_H_ang": 0.38, "bader_charge_e": -0.34, "atoms'_Hirshfeld_moments_muB": [0.0, 0.0, 0.0, 0.0, 0.0, 0.0], "moment_of_the_cell_muB": 0.0, "work_function_eV": 4.55, "binding_within_the_cluster_lifted_off_and_frozen_eV": 22.53, "binding_of_that_frozen_cluster_to_the_slab_eV": 19.59, "distance_to_its_periodic_image_ang": 6.9, "atoms_from_its_middle_ang": ["Re -1.43 -0.04 -0.18", "Re -1.08 2.37 0.17", "Re 1.01 0.03 0.01", "Re 1.32 -2.54 -0.03", "Re 1.26 2.63 -0.24", "Re -1.09 -2.45 0.26"], "nearest_slab_atoms_ang": ["N -1.84 -3.24 -1.37", "N -1.78 3.07 -1.56", "N 1.42 -0.04 -1.95", "Mo -0.05 -1.55 -1.88", "Mo -0.20 1.48 -2.04", "Mo 2.98 1.53 -1.80", "Mo 2.84 -1.59 -1.91", "Mo -3.13 1.31 -1.82", "Mo -0.02 4.48 -1.78", "Mo -3.09 -1.53 -1.85", "Mo 2.81 4.41 -1.81", "Mo -0.06 -4.44 -1.82", "Mo 2.77 -4.44 -1.80"]}, "heaped": {"shape": "three-dimensional", "raised_atoms": 1, "distances_between_neighbours_ang": [2.44, 2.44, 2.5, 2.51, 2.51, 2.52, 2.53, 2.57, 2.64], "each_atom's_nearest_in_the_slab_ang": ["Mo 2.50, Mo 2.68, Mo 2.78", "Mo 2.63, Mo 2.68, Mo 2.68, Mo 2.80", "N 2.02", "N 2.01", "Mo 3.62", "Mo 2.37, Mo 2.46"], "heights_over_the_clean_slab's_highest_atom_but_H_ang": [1.51, 1.34, 1.6, 1.54, 3.2, 1.38], "largest_move_of_a_slab_atom_but_H_ang": 0.45, "bader_charge_e": -0.62, "atoms'_Hirshfeld_moments_muB": [0.0, 0.0, 0.0, 0.0, 0.0, 0.0], "moment_of_the_cell_muB": 0.0, "work_function_eV": 4.17, "binding_within_the_cluster_lifted_off_and_frozen_eV": 22.91, "binding_of_that_frozen_cluster_to_the_slab_eV": 20.31, "distance_to_its_periodic_image_ang": 6.8, "atoms_from_its_middle_ang": ["Re -1.94 -1.00 -0.25", "Re 0.55 1.54 -0.42", "Re -1.95 1.50 -0.17", "Re 0.70 -0.98 -0.22", "Re -0.59 0.27 1.44", "Re 3.23 -1.33 -0.38"], "nearest_slab_atoms_ang": ["N 0.63 -1.36 -2.20", "N -2.39 1.84 -2.11", "Mo 2.24 -2.72 -2.02", "Mo 2.43 0.38 -1.94", "Mo -0.88 0.20 -2.17", "Mo -0.70 3.29 -2.01", "Mo -0.93 -2.77 -1.98", "Mo -3.80 0.14 -1.98", "Mo 2.13 3.23 -2.00", "Mo 5.08 -2.69 -2.01", "Mo 5.21 0.21 -2.05", "Mo -3.74 -2.68 -2.00", "Mo -3.84 3.27 -2.12", "N 3.73 -4.34 -1.84"]}, "reacted": {"shape": "three-dimensional", "distances_between_neighbours_ang": [2.43, 2.48, 2.49, 2.51, 2.52, 2.53, 2.58, 2.58, 2.61], "each_atom's_nearest_in_the_slab_ang": ["Mo 2.62, Mo 2.63, Mo 2.64, Mo 2.76", "N 2.03", "Mo 2.38, Mo 2.46", "N 1.93", "Mo 2.51, Mo 2.64, Mo 2.83", "Mo 3.61"], "heights_over_the_clean_slab's_highest_atom_but_H_ang": [1.24, 1.53, 1.39, 1.37, 1.43, 3.1], "slab_bonds_parted": {"Mo–N": 3}, "largest_move_of_a_slab_atom_but_H_ang": 1.89, "bader_charge_e": -0.6, "atoms'_Hirshfeld_moments_muB": [0.0, 0.0, 0.0, 0.0, 0.0, 0.0], "moment_of_the_cell_muB": 0.0, "work_function_eV": 4.13, "distance_to_its_periodic_image_ang": 6.9, "atoms_from_its_middle_ang": ["Re -0.58 -1.55 -0.44", "Re -0.70 0.97 -0.15", "Re -3.25 1.34 -0.29", "Re 2.00 -1.45 -0.30", "Re 1.91 1.02 -0.25", "Re 0.61 -0.33 1.43"], "nearest_slab_atoms_ang": ["N 3.86 -1.85 -0.63", "N -0.69 1.39 -2.14", "Mo -2.26 2.74 -1.94", "Mo -2.44 -0.36 -1.87", "Mo 0.83 -0.16 -2.18", "Mo 0.68 -3.31 -1.91", "Mo 0.90 2.80 -1.91", "Mo 3.90 -0.20 -1.85", "Mo -2.18 -3.24 -1.92", "Mo -5.07 2.72 -1.92", "Mo -5.18 -0.16 -1.97", "Mo 3.74 2.71 -1.92", "Mo 3.87 -3.19 -1.98", "Mo -0.77 -1.85 -3.76", "N -3.76 4.36 -1.74"]}}, "lone_adatom": {"binding_against_the_free_atom_eV": {"PBEsol": 6.03, "r²SCAN+rVV10": 5.12, "RPBE": 4.29}, "in_PBEsol": {"each_atom's_nearest_in_the_slab_ang": ["Mo 2.47, Mo 2.47, Mo 2.52, Mo 2.52"], "heights_over_the_clean_slab's_highest_atom_but_H_ang": [1.04], "largest_move_of_a_slab_atom_but_H_ang": 0.12, "bader_charge_e": -0.48, "atoms'_Hirshfeld_moments_muB": [0.0], "moment_of_the_cell_muB": 0.0, "work_function_eV": 3.89}}, "free_atom's_unpaired_electrons": {"PBEsol": 5.0, "r²SCAN+rVV10": 5.0, "RPBE": 5.0}, "bulk_metal_cohesive_energy_eV": {"PBEsol": 8.79, "r²SCAN+rVV10": 7.96, "RPBE": 7.05}, "clean_slab_in_PBEsol": {"work_function_eV": 3.91}, "other_runs": "Those of the lone adatom, the clean slab and the other references are in this pair's record of two atoms, and each smaller cluster's in its own.", "notes_on_the_results": {"doubts": ["With 6 Re a learned potential gave a lower structure that came too near its periodic image, such as an endless chain, so a larger cell may hold a lower and longer shape.", "With 1, 2, 3, 4, 5 and 6 Re a reacted structure lies lower in PBEsol, so the intact ones that the energies use are only metastable.", "The clean slab is magnetic in r²SCAN+rVV10, which may be an artefact, and the energies there include whatever of that magnetism the metal quenches."]}, "run_times": ["relaxations with a learned potential, and not DFT, 5 runs (102 atoms): 1 to 27 s each on one shared H100.", "search for a cluster's structures on the learned potential PET-MAD-S v1.6.0 (102 atoms): 716 s on 8 vCPUs (AMD EPYC).", "search for a cluster's structures on the learned potential PET-OMat-S v1.0.0 (102 atoms): 767 s on 8 vCPUs (AMD EPYC).", "PBEsol points of a first look at a cluster, in the DFT code, 14 runs (102 atoms): 128 to 293 s each on 16 vCPUs (AMD EPYC, Intel Xeon).", "PBEsol points of a first look at a cluster (first steps chosen on PET-MAD-S v1.6.0, corrected to them), in the DFT code, 7 runs (102 atoms): 144 to 555 s each on 16 vCPUs (AMD EPYC, Intel Xeon).", "PBEsol points of a first look at a cluster (first steps chosen on PET-OMat-S v1.0.0, corrected to them), in the DFT code, 7 runs (102 atoms): 126 to 510 s each on 16 vCPUs (AMD EPYC, Intel Xeon).", "PBEsol points that relax a cluster (first steps chosen on PET-OMat-S v1.0.0, corrected to them), in the DFT code, 4 runs (102 atoms): 162 to 1,079 s each on 8 vCPUs (Intel Xeon).", "PBEsol points that relax a cluster, in the DFT code (102 atoms): 446 s on 8 vCPUs (Intel Xeon).", "PBEsol points that relax a cluster (first steps chosen on PET-MAD-S v1.6.0, corrected to them), in the DFT code (102 atoms): 158 s on 8 vCPUs (AMD EPYC).", "PBEsol points that relax a cluster, with the search for lower states (first steps chosen on PET-OMat-S v1.0.0, corrected to them), in the DFT code, 3 runs (102 atoms): 444 to 513 s each on 32 vCPUs (AMD EPYC, Intel Xeon).", "r²SCAN+rVV10 points that relax a cluster, with the search for lower states (first steps chosen on PET-OMat-S v1.0.0, corrected to them), in the DFT code, 2 runs (102 atoms): 986 to 2,691 s each on 32 vCPUs (AMD EPYC).", "r²SCAN+rVV10 points that relax a cluster, with the search for lower states, in the DFT code (102 atoms): 844 s on 32 vCPUs (AMD EPYC).", "RPBE points that relax a cluster, with the search for lower states (first steps chosen on PET-OMat-S v1.0.0, corrected to them), in the DFT code, 2 runs (102 atoms): 702 to 731 s each on 32 vCPUs (AMD EPYC, Intel Xeon).", "PBEsol single points of a cluster lifted off its slab, with the search for lower states, in the DFT code, 2 runs (6 atoms): 113 to 170 s each on 8 vCPUs (AMD EPYC 9755)."]}